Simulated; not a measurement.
{"series": "Core-level shifts of the host's atoms around a guest on a site of Ga next to N on a site of O in β-Ga₂O₃", "what_changes": "the guest and the charge, and with them at times the shape or the kind of site", "about": "These values are gathered from the members' own records, and the series may have further members that aren't given here. A pair of members is compared in the methods that have both. The methods disagree on it if two put it in opposite orders, each by more than any stated margin, and it's otherwise too close to tell if one is within that margin. Signs are counted likewise. A percentage is null where the mean size is within the margin. Agreement between methods doesn't show that they're right.", "quantities": [{"quantity": "the Ga 2p shift of the defect's own Ga, or else of the one whose bonds it changes most, or if our count of bonds finds none, of the one within 5.5 Å that has the largest initial-state shift, against its own site in the perfect crystal (or, if it's on none, the mean of the sites), in eV", "methods_and_checks": ["Each is a ΔSCF shift in VASP, with a whole core hole, on r²SCAN's structure in a cell of 170 sites, and is positive for a higher binding energy. A small v is a vacancy. This method missed its lab check: r²SCAN's shifts of hosts' atoms were a mean 56% off those measured for the same bonds at surfaces, at interfaces and in films, mostly too large at charged defects and too small at neutral ones, and its shifts of guests were 89% off. That of Si–H in silicon had the wrong sign, and no metal's line was checked."], "members": [{"member": "Hf_Ga–N_O(0)", "note": "The Ga is on or near a site of its own, 1.9 Å from the nearest part of the defect, and has 5 O at 1.93 to 2.26 Å and 1 N at 1.95 Å. The site of O that holds N is of kind 1 of 3, which has 4 Ga at 1.87 to 2.07 Å in the perfect crystal. The site of Ga that holds Hf is of kind 2 of 2, which has 6 O at 1.94 to 2.07 Å in the perfect crystal.", "r²SCAN": -0.31, "HSE06": -0.33, "PBEsol": -0.29}, {"member": "Mg_Ga–N_O(0)", "note": "The Ga is on or near a site of its own, 1.9 Å from the nearest part of the defect, and has 3 O at 1.84 to 1.88 Å and 1 N at 1.93 Å. The site of O that holds N is of kind 2 of 3, which has 3 Ga at 1.84 to 1.94 Å in the perfect crystal. The site of Ga that holds Mg is of kind 2 of 2, which has 6 O at 1.94 to 2.07 Å in the perfect crystal.", "r²SCAN": -0.01, "HSE06": 0.0, "PBEsol": -0.02}], "agreement": {"margin": 0.1, "all methods": {"on_each_member's_sign": {"agree": 1, "disagree": 0, "too_close_to_tell": 1}, "on_each_pair's_order": {"agree": 1, "disagree": 0}}, "HSE06 against r²SCAN": {"on_each_member's_sign": {"agree": 1, "disagree": 0, "too_close_to_tell": 1}, "on_each_pair's_order": {"agree": 1, "disagree": 0}, "mean_difference": -0.005, "mean_absolute_difference_as_percent_of_the_mean_size": 9.4, "mean_absolute_difference_in_changes_between_members_as_percent_of_their_mean_size": 10.0}, "PBEsol against r²SCAN": {"on_each_member's_sign": {"agree": 1, "disagree": 0, "too_close_to_tell": 1}, "on_each_pair's_order": {"agree": 1, "disagree": 0}, "mean_difference": 0.005, "mean_absolute_difference_as_percent_of_the_mean_size": 9.4, "mean_absolute_difference_in_changes_between_members_as_percent_of_their_mean_size": 10.0}}}]}